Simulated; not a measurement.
{"series": "Paramagnetic pairs with Al on a site of Hf in Hf₀.₅Zr₀.₅O₂ in hafnia's polar orthorhombic form, with Hf and Zr in alternate (001) planes, at the charge +1", "what_changes": "its partner (a small v is a vacancy)", "about": "These values are gathered from the members' own records, and the series may have further members that aren't given here. A pair of members is compared in the methods that have both. The methods disagree on it if two put it in opposite orders, each by more than any stated margin, and it's otherwise too close to tell if one is within that margin. Signs are counted likewise. A percentage is null where the mean size is within the margin. Agreement between methods doesn't show that they're right.", "quantities": [{"quantity": "the principal hyperfine coupling of ¹⁷⁷Hf, for the shell and along the axis where it's largest in HSE06, in MHz", "methods_and_checks": ["These are calculated by DFT in VASP, in HSE06, a dielectric-dependent PBE0, r²SCAN and PBEsol, all at HSE06's static structure, with no spin–orbit coupling. Even in the hybrids, a small isotropic part can be off by tens of per cent or more for that reason, as each record's tests on radicals show. Each cell has one k-point. For the same spin density a coupling goes as 1/S. Against measured couplings, HSE06's median error in size was 7% for nuclei other than transition-metal guests' own, which passed our check, and 39% for those, which missed it: d³ and d⁵ ions were too small, and the d⁷ and d⁸ ions of Co, Ni and Cu too large."], "members": [{"member": "F_O, S = 1/2", "note": "on site 2 of O's 4 kinds (2 Hf and 1 Zr at a mean 2.11 Å in the crystal); a small coupling of Zr is rough; perhaps not the lowest state", "HSE06": -9.84, "DD-PBE0": -9.65, "r²SCAN": -10.4, "PBEsol": -9.95}, {"member": "H_i, S = 1/2", "note": "a small coupling of Zr is rough; perhaps not the lowest state", "HSE06": -24.7, "DD-PBE0": -23.9, "r²SCAN": -24.3, "PBEsol": -19.7}, {"member": "N_O, S = 1/2", "note": "on site 2 of O's 4 kinds (2 Hf and 1 Zr at a mean 2.11 Å in the crystal); a small coupling of Zr is rough", "HSE06": 28.3, "DD-PBE0": 29.1, "r²SCAN": 29.2, "PBEsol": 32.6}, {"member": "Ta_Hf, S = 1/2", "note": "a small coupling of Zr is rough", "HSE06": -9.52, "DD-PBE0": -9.38, "r²SCAN": -9.92, "PBEsol": -8.9}], "agreement": {"margin": 1.0, "all methods": {"on_each_member's_sign": {"agree": 4, "disagree": 0}, "on_each_pair's_order": {"agree": 5, "disagree": 0, "too_close_to_tell": 1}}, "DD-PBE0 against HSE06": {"on_each_member's_sign": {"agree": 4, "disagree": 0}, "on_each_pair's_order": {"agree": 5, "disagree": 0, "too_close_to_tell": 1}, "mean_difference": 0.482, "mean_absolute_difference_as_percent_of_the_mean_size": 2.7, "mean_absolute_difference_in_changes_between_members_as_percent_of_their_mean_size": 1.6}, "r²SCAN against HSE06": {"on_each_member's_sign": {"agree": 4, "disagree": 0}, "on_each_pair's_order": {"agree": 5, "disagree": 0, "too_close_to_tell": 1}, "mean_difference": 0.085, "mean_absolute_difference_as_percent_of_the_mean_size": 3.1, "mean_absolute_difference_in_changes_between_members_as_percent_of_their_mean_size": 3.3}, "PBEsol against HSE06": {"on_each_member's_sign": {"agree": 4, "disagree": 0}, "on_each_pair's_order": {"agree": 5, "disagree": 0, "too_close_to_tell": 1}, "mean_difference": 2.45, "mean_absolute_difference_as_percent_of_the_mean_size": 13.9, "mean_absolute_difference_in_changes_between_members_as_percent_of_their_mean_size": 11.9}}}, {"quantity": "the principal hyperfine coupling of ¹⁷O, for the shell and along the axis where it's largest in HSE06, in MHz", "methods_and_checks": ["These are calculated by DFT in VASP, in HSE06, a dielectric-dependent PBE0, r²SCAN and PBEsol, all at HSE06's static structure, with no spin–orbit coupling. Even in the hybrids, a small isotropic part can be off by tens of per cent or more for that reason, as each record's tests on radicals show. Each cell has one k-point. For the same spin density a coupling goes as 1/S. Against measured couplings, HSE06's median error in size was 7% for nuclei other than transition-metal guests' own, which passed our check, and 39% for those, which missed it: d³ and d⁵ ions were too small, and the d⁷ and d⁸ ions of Co, Ni and Cu too large."], "members": [{"member": "F_O, S = 1/2", "note": "on site 2 of O's 4 kinds (2 Hf and 1 Zr at a mean 2.11 Å in the crystal); a small coupling of Zr is rough; perhaps not the lowest state", "HSE06": -315.0, "DD-PBE0": -307.0, "r²SCAN": -349.0, "PBEsol": -228.0}, {"member": "H_i, S = 1/2", "note": "a small coupling of Zr is rough; perhaps not the lowest state", "HSE06": -295.0, "DD-PBE0": -284.0, "r²SCAN": -312.0, "PBEsol": -196.0}, {"member": "N_O, S = 1/2", "note": "on site 2 of O's 4 kinds (2 Hf and 1 Zr at a mean 2.11 Å in the crystal); a small coupling of Zr is rough", "HSE06": -46.7, "DD-PBE0": -46.2, "r²SCAN": -55.7, "PBEsol": -43.1}, {"member": "Ta_Hf, S = 1/2", "note": "a small coupling of Zr is rough", "HSE06": -289.0, "DD-PBE0": -277.0, "r²SCAN": -311.0, "PBEsol": -207.0}], "agreement": {"margin": 1.0, "all methods": {"on_each_member's_sign": {"agree": 4, "disagree": 0}, "on_each_pair's_order": {"agree": 5, "disagree": 1}}, "DD-PBE0 against HSE06": {"on_each_member's_sign": {"agree": 4, "disagree": 0}, "on_each_pair's_order": {"agree": 6, "disagree": 0}, "mean_difference": 7.88, "mean_absolute_difference_as_percent_of_the_mean_size": 3.3, "mean_absolute_difference_in_changes_between_members_as_percent_of_their_mean_size": 4.6}, "r²SCAN against HSE06": {"on_each_member's_sign": {"agree": 4, "disagree": 0}, "on_each_pair's_order": {"agree": 5, "disagree": 0, "too_close_to_tell": 1}, "mean_difference": -20.5, "mean_absolute_difference_as_percent_of_the_mean_size": 8.7, "mean_absolute_difference_in_changes_between_members_as_percent_of_their_mean_size": 9.9}, "PBEsol against HSE06": {"on_each_member's_sign": {"agree": 4, "disagree": 0}, "on_each_pair's_order": {"agree": 5, "disagree": 1}, "mean_difference": 67.9, "mean_absolute_difference_as_percent_of_the_mean_size": 28.7, "mean_absolute_difference_in_changes_between_members_as_percent_of_their_mean_size": 35.9}}}, {"quantity": "the principal hyperfine coupling of ⁹¹Zr, for the shell and along the axis where it's largest in HSE06, in MHz", "methods_and_checks": ["These are calculated by DFT in VASP, in HSE06, a dielectric-dependent PBE0, r²SCAN and PBEsol, all at HSE06's static structure, with no spin–orbit coupling. Even in the hybrids, a small isotropic part can be off by tens of per cent or more for that reason, as each record's tests on radicals show. Each cell has one k-point. For the same spin density a coupling goes as 1/S. Against measured couplings, HSE06's median error in size was 7% for nuclei other than transition-metal guests' own, which passed our check, and 39% for those, which missed it: d³ and d⁵ ions were too small, and the d⁷ and d⁸ ions of Co, Ni and Cu too large."], "members": [{"member": "F_O, S = 1/2", "note": "on site 2 of O's 4 kinds (2 Hf and 1 Zr at a mean 2.11 Å in the crystal); a small coupling of Zr is rough; perhaps not the lowest state", "HSE06": 8.42, "DD-PBE0": 8.38, "r²SCAN": 8.42, "PBEsol": 7.42}, {"member": "H_i, S = 1/2", "note": "a small coupling of Zr is rough; perhaps not the lowest state", "HSE06": 9.26, "DD-PBE0": 8.71, "r²SCAN": 8.31, "PBEsol": 6.91}, {"member": "N_O, S = 1/2", "note": "on site 2 of O's 4 kinds (2 Hf and 1 Zr at a mean 2.11 Å in the crystal); a small coupling of Zr is rough", "HSE06": -23.1, "DD-PBE0": -24.1, "r²SCAN": -22.8, "PBEsol": -28.3}, {"member": "Ta_Hf, S = 1/2", "note": "a small coupling of Zr is rough", "HSE06": 4.52, "DD-PBE0": 4.72, "r²SCAN": 3.91, "PBEsol": 3.49}], "agreement": {"margin": 1.0, "all methods": {"on_each_member's_sign": {"agree": 4, "disagree": 0}, "on_each_pair's_order": {"agree": 5, "disagree": 0, "too_close_to_tell": 1}}, "DD-PBE0 against HSE06": {"on_each_member's_sign": {"agree": 4, "disagree": 0}, "on_each_pair's_order": {"agree": 5, "disagree": 0, "too_close_to_tell": 1}, "mean_difference": -0.347, "mean_absolute_difference_as_percent_of_the_mean_size": 4.0, "mean_absolute_difference_in_changes_between_members_as_percent_of_their_mean_size": 4.1}, "r²SCAN against HSE06": {"on_each_member's_sign": {"agree": 4, "disagree": 0}, "on_each_pair's_order": {"agree": 5, "disagree": 0, "too_close_to_tell": 1}, "mean_difference": -0.315, "mean_absolute_difference_as_percent_of_the_mean_size": 4.1, "mean_absolute_difference_in_changes_between_members_as_percent_of_their_mean_size": 4.3}, "PBEsol against HSE06": {"on_each_member's_sign": {"agree": 4, "disagree": 0}, "on_each_pair's_order": {"agree": 5, "disagree": 0, "too_close_to_tell": 1}, "mean_difference": -2.39, "mean_absolute_difference_as_percent_of_the_mean_size": 21.1, "mean_absolute_difference_in_changes_between_members_as_percent_of_their_mean_size": 13.8}}}]}